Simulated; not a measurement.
{"material": "Pmn2₁ Cu₂ZnSiS₄(010) on F-43m ZnTe(110)", "family": "junctions of semiconductors and insulators", "design": {"substrate": "ZnTe", "film": "Cu2ZnSiS4", "fit": 1}, "method": "One abrupt interface between two stoichiometric slabs in vacuum, at 0 K, with the film strained to the substrate. Indices are on the axes of each space group's standard setting. Each crystal was relaxed beforehand in r²SCAN+rVV10 in VASP. The learned potential PET-MAD ranked its faces and endings, and with D3 chose the arrangement, and but for magnetic metals and some other magnets set the film's thinning and inner displacements and each slab's far face, which DFT holds as they are. r²SCAN+rVV10 in our DFT code (PAW, 480 eV, dipole correction) relaxed up to 6 Å on each side of the interface, and the same atoms of each slab alone, for up to three pairs of endings. The values are those of the pair with the highest work of separation less the cost of its two cuts, which is the potential's less what the bare slabs gain in DFT. Band edges are those of the unstrained bulk crystals in HSE06, plus any spin–orbit shift from r²SCAN in VASP, lined up by the atoms' potentials in each slab's middle, and followed to the interface along any field there.", "check_against_measurements": {"summary": "The valence offsets were compared with published measurements on 103 pairs, whatever face was measured, and the conduction offsets on 40, many of them derived from measured gaps. They were 0.91 and 0.93 eV off (root mean square). Half of the valence offsets were within 0.38 eV, but 19 missed by over 1 eV, and the worst by 3.9 eV. Sorted afterwards, those with a face that is said to be made neutral by a partly filled plane, or with a warning of a field, did no better than predicting no change, and those with a gap of over 6 eV were about 1.2 eV off. The work and the dipole are unchecked. About a fifth of the library was added after this comparison: most of its magnets, ordered alloys and semimetals, every crystal of over 24 atoms, and those with Pr, Nd or a noble gas.", "properties": {"valence offset": {"bar": "missed, with a mean error in a change of 0.92 eV, against a bar of 0.35 and 1.76 for predicting no change", "least_change_taken_as_resolved": "0.95 eV"}, "conduction offset": {"bar": "missed, with a mean error in a change of 0.70 eV, against a bar of 0.35 and 1.42 for predicting no change", "least_change_taken_as_resolved": "0.95 eV"}}}, "known_limit": "Our DFT code often warns that a k-mesh, which is shifted off Γ, lacks the crystal's symmetry. For 107 bulk crystals with that warning, the HSE06 gaps were within 0.1 eV of VASP's. Its effect on the slabs is untested.", "warnings": ["Nothing tests how far the two crystals would react in time, or whether this interface could be grown. Other faces, endings or oxygen contents can give very different values."], "substrate": {"formula": "ZnTe", "space_group": "F-43m", "lattice_lengths_A": [6.085, 6.085, 6.085], "face": "(110)", "cells_in_the_ending": 1, "outer_planes_before_relaxing": "ZnTe, ZnTe at 2.2 Å", "on_the_relaxed_bare_face": "each element's outermost atom lies at a depth of 0.0 Å for Te and 0.7 Å for Zn", "hse06_gap_eV": 2.03, "r2scan_rvv10_gap_without_spin_orbit_coupling_eV": 1.83, "spin_orbit_coupling_included": true, "bare_ionisation_energy_eV": 5.37, "bare_electron_affinity_eV": 3.34}, "film": {"formula": "Cu2ZnSiS4", "space_group": "Pmn2_1", "lattice_lengths_A": [7.283, 6.384, 6.099], "face": "(010)", "cells_in_the_ending": 1, "outer_planes_before_relaxing": "Cu₂S₂, ZnSiS₂ at 1.1 Å", "on_the_relaxed_bare_face": "each element's outermost atom lies at a depth of 0.0 Å for S, 0.7 Å for Cu, 1.1 Å for Si and 1.3 Å for Zn", "note": "The lattice lengths are the unstrained crystal's, and the bare levels the strained film's.", "hse06_gap_eV": 2.7, "r2scan_rvv10_gap_without_spin_orbit_coupling_eV": 1.81, "spin_orbit_coupling_included": true, "bare_ionisation_energy_eV": 5.79, "bare_electron_affinity_eV": 3.09}, "fit": "3 cells of Cu₂ZnSiS₄(010) on 5 of ZnTe(110), with [001] along [001], in 130.9 Å² and 234 atoms; the film is strained by −0.2% and −1.5% in the plane and +0.9% along its normal", "values": {"valence_offset_eV": -0.44, "conduction_offset_eV": 0.22, "work_of_separation_J_per_m2": 0.51, "shortest_distance_across_A": 2.52, "interface_dipole_eV": -0.02, "alignment": "straddling (type I), with the lower conduction edge in ZnTe and the higher valence edge in ZnTe"}, "standard_errors": {}, "definitions": {"valence_offset_eV": "The film's valence edge less the substrate's.", "conduction_offset_eV": "The film's conduction edge less the substrate's.", "work_of_separation_J_per_m2": "The energy to part the interface into two relaxed slabs, with the film still strained.", "shortest_distance_across_A": "The shortest distance between an atom of the substrate and one of the film.", "interface_dipole_eV": "How far joining raises the film's levels against the substrate's, from where a common vacuum level puts them."}, "search": ["the learned potential PET-MAD, with D3's dispersion, relaxed 32 placings, and has a work of separation of 0.56 J/m² for this one", "ZnTe ends, before relaxing and in one cell of its face, in ZnTe, ZnTe at 2.2 Å", "Cu₂ZnSiS₄ ends, before relaxing and in one cell of its face, in Cu₂S₂, ZnSiS₂ at 1.1 Å"], "other_endings": [], "bonding": "shortest distance across 2.52 Å (S–Zn, the film's atom first); contacts within 1.17 times their covalent radii and 0.7 Å of both atoms' shortest: S–Zn 3.1 per nm² at 2.52–2.64 Å, Cu–Te 3.8 per nm² at 2.60–2.86 Å", "structure": {"cell_A": [[0.0, 6.085, 0.0], [-21.515, 0.0, 0.0], [0.0, 0.0, 50.4]], "symbols": "Zn Te Zn Te Zn Te Zn Te Zn Te Zn Te Zn Te Zn Te Zn Te Zn Te Zn Te Zn Te Zn Te Zn Te Zn Te Zn Te Zn Te Zn Te Zn Te Zn Te Zn Te Zn Te Zn Te Zn Te Zn Te Zn Te Zn Te Zn Te Zn Te Zn Te Zn Te Zn Te Zn Te Zn Te Zn Te Zn Te Zn Te Zn Te Zn Te Zn Te Zn Te Zn Te Zn Te Zn Te Zn Te S S Cu Cu S Si Zn S S Zn Si S Cu Cu S S S S Cu Cu S Si Zn S S Zn Si S Cu Cu S S S S Cu Cu S Si Zn S S Zn Si S Cu Cu S S S S Cu Cu S Si Zn S S Zn Si S Cu Cu S S S S Cu Cu S Si Zn S S Zn Si S Cu Cu S S S S Cu Cu S Si Zn S S Zn Si S Cu Cu S S S S Cu Cu S Si Zn S S Zn Si S Cu Cu S S S S Cu Cu S Si Zn S S Zn Si S Cu Cu S S S S Cu Cu S Si Zn S S Zn Si S Cu Cu S S", "substrate_atoms": 90, "positions_from_the_learned_potential_A": [[-17.22, 5.62, 7.48], [-15.06, 4.4, 6.75], [-15.06, 3.06, 9.01], [-17.21, 1.53, 9.12], [-17.21, 6.07, 11.26], [-15.06, 4.55, 11.22], [-15.06, 3.04, 13.39], [-17.21, 1.52, 13.39], [-17.21, 0.0, 15.54], [-15.06, 4.56, 15.54], [-15.06, 3.04, 17.69], [-17.21, 1.52, 17.69], [-17.2, 0.01, 19.85], [-15.05, 4.55, 19.84], [-15.02, 3.02, 21.98], [-17.18, 1.54, 22.0], [-17.1, 6.06, 24.1], [-15.02, 4.48, 24.15], [-12.91, 5.62, 7.48], [-10.76, 4.4, 6.75], [-10.76, 3.06, 9.01], [-12.91, 1.53, 9.12], [-12.91, 6.07, 11.26], [-10.76, 4.55, 11.22], [-10.76, 3.04, 13.39], [-12.91, 1.52, 13.39], [-12.91, 0.0, 15.54], [-10.76, 4.56, 15.54], [-10.76, 3.04, 17.69], [-12.91, 1.52, 17.69], [-12.91, 6.07, 19.83], [-10.76, 4.56, 19.81], [-10.75, 2.98, 21.89], [-12.89, 1.46, 22.02], [-12.79, 5.93, 24.11], [-10.74, 4.29, 24.12], [-8.61, 5.62, 7.48], [-6.46, 4.4, 6.75], [-6.46, 3.06, 9.01], [-8.61, 1.53, 9.12], [-8.61, 6.07, 11.26], [-6.45, 4.55, 11.22], [-6.45, 3.04, 13.39], [-8.61, 1.52, 13.39], [-8.61, 0.0, 15.54], [-6.45, 4.56, 15.54], [-6.45, 3.04, 17.69], [-8.61, 1.52, 17.69], [-8.6, 6.07, 19.83], [-6.46, 4.56, 19.83], [-6.49, 3.04, 21.97], [-8.61, 1.47, 22.01], [-8.73, 5.95, 24.09], [-6.51, 4.5, 24.14], [-4.31, 5.62, 7.48], [-2.15, 4.4, 6.75], [-2.15, 3.06, 9.01], [-4.31, 1.53, 9.12], [-4.3, 6.07, 11.26], [-2.15, 4.55, 11.22], [-2.15, 3.04, 13.39], [-4.3, 1.52, 13.39], [-4.3, 0.0, 15.54], [-2.15, 4.56, 15.54], [-2.15, 3.04, 17.69], [-4.3, 1.52, 17.69], [-4.31, 0.01, 19.85], [-2.16, 4.59, 19.82], [-2.21, 3.11, 22.0], [-4.33, 1.56, 22.0], [-4.45, 6.08, 24.09], [-2.2, 4.61, 24.13], [-0.01, 5.62, 7.48], [-19.37, 4.4, 6.75], [-19.37, 3.06, 9.01], [-0.0, 1.53, 9.12], [-21.51, 6.07, 11.26], [-19.36, 4.55, 11.22], [-19.36, 3.04, 13.39], [0.0, 1.52, 13.39], [0.0, 0.0, 15.54], [-19.36, 4.56, 15.54], [-19.36, 3.04, 17.69], [0.0, 1.52, 17.69], [-0.0, 0.02, 19.84], [-19.36, 4.59, 19.82], [-19.3, 3.09, 21.99], [-0.0, 1.66, 21.93], [-0.01, 5.81, 23.6], [-19.34, 4.59, 24.12], [-19.88, 4.29, 43.65], [-16.13, 4.29, 43.65], [-19.79, 0.26, 42.93], [-16.23, 0.26, 42.93], [-0.08, 1.5, 42.58], [-0.08, 3.66, 42.54], [-18.0, 3.74, 42.38], [-18.01, 1.36, 42.21], [-0.07, 4.34, 40.49], [-0.08, 0.59, 40.42], [-18.0, 0.59, 40.22], [-18.0, 4.54, 40.2], [-19.84, 3.57, 39.27], [-16.16, 3.57, 39.26], [-19.73, 1.31, 39.18], [-16.28, 1.31, 39.18], [-19.87, 4.34, 37.11], [-16.12, 4.35, 37.1], [-19.77, 0.52, 37.05], [-16.25, 0.52, 37.04], [-0.08, 1.49, 36.08], [-0.07, 3.63, 36.03], [-18.0, 3.64, 35.91], [-18.01, 1.31, 35.83], [-0.08, 4.35, 34.03], [-0.07, 0.6, 33.96], [-18.0, 0.58, 33.82], [-18.0, 4.53, 33.78], [-19.83, 3.56, 32.82], [-16.19, 3.56, 32.81], [-19.71, 1.3, 32.75], [-16.29, 1.3, 32.75], [-19.89, 4.37, 30.67], [-16.11, 4.35, 30.68], [-19.73, 0.54, 30.6], [-16.2, 0.53, 30.59], [-0.07, 1.5, 29.69], [-0.07, 3.63, 29.58], [-18.01, 3.65, 29.51], [-17.97, 1.33, 29.4], [-0.06, 4.35, 27.58], [-0.07, 0.62, 27.57], [-18.07, 0.61, 27.39], [-17.91, 4.56, 27.4], [-19.73, 3.54, 26.51], [-16.12, 3.54, 26.36], [-19.76, 1.31, 26.33], [-16.4, 1.29, 26.18], [-12.71, 4.29, 43.65], [-8.95, 4.29, 43.65], [-12.62, 0.26, 42.93], [-9.06, 0.26, 42.93], [-14.42, 1.5, 42.58], [-14.42, 3.66, 42.54], [-10.83, 3.74, 42.38], [-10.84, 1.36, 42.21], [-14.42, 4.34, 40.49], [-14.42, 0.59, 40.42], [-10.83, 0.59, 40.22], [-10.83, 4.54, 40.2], [-12.66, 3.57, 39.27], [-8.99, 3.57, 39.26], [-12.56, 1.31, 39.18], [-9.11, 1.31, 39.18], [-12.7, 4.34, 37.11], [-8.95, 4.35, 37.1], [-12.6, 0.52, 37.05], [-9.08, 0.52, 37.04], [-14.42, 1.49, 36.08], [-14.41, 3.63, 36.03], [-10.83, 3.64, 35.91], [-10.84, 1.31, 35.83], [-14.43, 4.35, 34.03], [-14.42, 0.6, 33.96], [-10.82, 0.58, 33.82], [-10.83, 4.53, 33.78], [-12.66, 3.56, 32.82], [-9.02, 3.56, 32.81], [-12.53, 1.3, 32.75], [-9.12, 1.3, 32.75], [-12.73, 4.37, 30.71], [-8.93, 4.36, 30.7], [-12.57, 0.55, 30.58], [-9.07, 0.54, 30.58], [-14.4, 1.49, 29.57], [-14.41, 3.63, 29.61], [-10.83, 3.66, 29.63], [-10.82, 1.34, 29.33], [-14.38, 4.34, 27.61], [-14.5, 0.6, 27.43], [-10.82, 0.58, 27.32], [-10.84, 4.55, 27.51], [-12.56, 3.44, 26.56], [-9.21, 3.47, 26.38], [-12.56, 1.23, 26.19], [-9.08, 1.23, 26.18], [-5.54, 4.29, 43.65], [-1.78, 4.29, 43.65], [-5.45, 0.26, 42.93], [-1.89, 0.26, 42.93], [-7.25, 1.5, 42.58], [-7.25, 3.66, 42.54], [-3.66, 3.74, 42.38], [-3.67, 1.36, 42.21], [-7.24, 4.34, 40.49], [-7.25, 0.59, 40.42], [-3.66, 0.59, 40.22], [-3.66, 4.54, 40.2], [-5.49, 3.57, 39.27], [-1.82, 3.57, 39.26], [-5.39, 1.31, 39.18], [-1.94, 1.31, 39.18], [-5.53, 4.34, 37.11], [-1.78, 4.35, 37.1], [-5.43, 0.52, 37.05], [-1.91, 0.52, 37.04], [-7.25, 1.49, 36.08], [-7.24, 3.63, 36.03], [-3.66, 3.64, 35.91], [-3.67, 1.31, 35.83], [-7.25, 4.35, 34.03], [-7.25, 0.6, 33.96], [-3.65, 0.58, 33.82], [-3.66, 4.53, 33.78], [-5.49, 3.56, 32.82], [-1.84, 3.56, 32.81], [-5.36, 1.3, 32.75], [-1.94, 1.3, 32.75], [-5.57, 4.34, 30.66], [-1.78, 4.36, 30.67], [-5.46, 0.52, 30.6], [-1.91, 0.53, 30.59], [-7.26, 1.48, 29.56], [-7.26, 3.62, 29.58], [-3.66, 3.65, 29.5], [-3.69, 1.32, 29.42], [-7.34, 4.32, 27.56], [-7.15, 0.58, 27.42], [-3.59, 0.61, 27.4], [-3.75, 4.55, 27.4], [-5.54, 3.53, 26.38], [-1.91, 3.55, 26.52], [-5.25, 1.29, 26.19], [-1.91, 1.31, 26.34]], "relaxed_positions_A": [[-17.22, 5.62, 7.48], [-15.06, 4.4, 6.75], [-15.06, 3.06, 9.01], [-17.21, 1.53, 9.12], [-17.21, 6.07, 11.26], [-15.06, 4.55, 11.22], [-15.06, 3.04, 13.39], [-17.21, 1.52, 13.39], [-17.21, 0.0, 15.54], [-15.06, 4.56, 15.54], [-15.06, 3.04, 17.69], [-17.21, 1.52, 17.69], [-17.2, 0.01, 19.85], [-15.06, 4.55, 19.84], [-15.02, 3.03, 21.98], [-17.19, 1.55, 22.0], [-17.11, 6.06, 24.08], [-15.03, 4.49, 24.16], [-12.91, 5.62, 7.48], [-10.76, 4.4, 6.75], [-10.76, 3.06, 9.01], [-12.91, 1.53, 9.12], [-12.91, 6.07, 11.26], [-10.76, 4.55, 11.22], [-10.76, 3.04, 13.39], [-12.91, 1.52, 13.39], [-12.91, 0.0, 15.54], [-10.76, 4.56, 15.54], [-10.76, 3.04, 17.69], [-12.91, 1.52, 17.69], [-12.92, 6.07, 19.84], [-10.76, 4.56, 19.81], [-10.75, 2.98, 21.89], [-12.9, 1.46, 22.02], [-12.79, 5.93, 24.12], [-10.74, 4.3, 24.12], [-8.61, 5.62, 7.48], [-6.46, 4.4, 6.75], [-6.46, 3.06, 9.01], [-8.61, 1.53, 9.12], [-8.61, 6.07, 11.26], [-6.45, 4.55, 11.22], [-6.45, 3.04, 13.39], [-8.61, 1.52, 13.39], [-8.61, 0.0, 15.54], [-6.45, 4.56, 15.54], [-6.45, 3.04, 17.69], [-8.61, 1.52, 17.69], [-8.6, 6.07, 19.83], [-6.46, 4.56, 19.83], [-6.49, 3.05, 21.97], [-8.61, 1.47, 22.01], [-8.73, 5.96, 24.1], [-6.5, 4.51, 24.14], [-4.31, 5.62, 7.48], [-2.15, 4.4, 6.75], [-2.15, 3.06, 9.01], [-4.31, 1.53, 9.12], [-4.3, 6.07, 11.26], [-2.15, 4.55, 11.22], [-2.15, 3.04, 13.39], [-4.3, 1.52, 13.39], [-4.3, 0.0, 15.54], [-2.15, 4.56, 15.54], [-2.15, 3.04, 17.69], [-4.3, 1.52, 17.69], [-4.31, 0.02, 19.85], [-2.16, 4.59, 19.82], [-2.21, 3.12, 22.0], [-4.33, 1.57, 22.0], [-4.43, 6.07, 24.07], [-2.2, 4.6, 24.14], [-0.01, 5.62, 7.48], [-19.37, 4.4, 6.75], [-19.37, 3.06, 9.01], [-0.0, 1.53, 9.12], [-21.51, 6.07, 11.26], [-19.36, 4.55, 11.22], [-19.36, 3.04, 13.39], [0.0, 1.52, 13.39], [0.0, 0.0, 15.54], [-19.36, 4.56, 15.54], [-19.36, 3.04, 17.69], [0.0, 1.52, 17.69], [-0.0, 0.02, 19.84], [-19.36, 4.59, 19.82], [-19.3, 3.1, 21.99], [-0.0, 1.66, 21.92], [-0.01, 5.83, 23.6], [-19.34, 4.59, 24.13], [-19.88, 4.29, 43.67], [-16.13, 4.29, 43.67], [-19.79, 0.26, 42.95], [-16.23, 0.27, 42.95], [-0.08, 1.51, 42.6], [-0.08, 3.66, 42.56], [-18.0, 3.74, 42.4], [-18.01, 1.36, 42.23], [-0.07, 4.35, 40.51], [-0.08, 0.6, 40.44], [-18.0, 0.59, 40.24], [-18.0, 4.54, 40.22], [-19.84, 3.57, 39.29], [-16.16, 3.58, 39.28], [-19.73, 1.32, 39.2], [-16.28, 1.32, 39.2], [-19.87, 4.35, 37.13], [-16.12, 4.35, 37.12], [-19.78, 0.52, 37.07], [-16.25, 0.52, 37.06], [-0.08, 1.5, 36.1], [-0.07, 3.63, 36.05], [-18.0, 3.65, 35.93], [-18.02, 1.31, 35.85], [-0.08, 4.35, 34.05], [-0.07, 0.6, 33.98], [-18.0, 0.59, 33.84], [-18.0, 4.54, 33.8], [-19.83, 3.57, 32.84], [-16.19, 3.56, 32.83], [-19.71, 1.31, 32.77], [-16.29, 1.3, 32.77], [-19.88, 4.37, 30.68], [-16.12, 4.35, 30.7], [-19.74, 0.53, 30.62], [-16.19, 0.52, 30.62], [-0.07, 1.51, 29.7], [-0.07, 3.64, 29.6], [-18.01, 3.64, 29.5], [-17.97, 1.32, 29.42], [-0.06, 4.35, 27.59], [-0.07, 0.61, 27.58], [-18.07, 0.62, 27.4], [-17.9, 4.56, 27.4], [-19.73, 3.56, 26.49], [-16.13, 3.53, 26.33], [-19.76, 1.32, 26.35], [-16.4, 1.29, 26.2], [-12.71, 4.29, 43.67], [-8.96, 4.29, 43.67], [-12.62, 0.26, 42.95], [-9.06, 0.27, 42.95], [-14.42, 1.51, 42.6], [-14.42, 3.66, 42.56], [-10.83, 3.74, 42.4], [-10.84, 1.36, 42.23], [-14.42, 4.35, 40.51], [-14.42, 0.6, 40.44], [-10.83, 0.59, 40.24], [-10.83, 4.54, 40.22], [-12.66, 3.57, 39.29], [-8.99, 3.58, 39.28], [-12.56, 1.32, 39.2], [-9.11, 1.32, 39.2], [-12.7, 4.35, 37.13], [-8.95, 4.35, 37.12], [-12.6, 0.52, 37.07], [-9.08, 0.52, 37.06], [-14.42, 1.5, 36.1], [-14.41, 3.63, 36.05], [-10.83, 3.65, 35.93], [-10.84, 1.31, 35.85], [-14.43, 4.35, 34.05], [-14.42, 0.6, 33.98], [-10.82, 0.59, 33.84], [-10.83, 4.54, 33.8], [-12.66, 3.57, 32.84], [-9.02, 3.56, 32.83], [-12.53, 1.31, 32.77], [-9.12, 1.3, 32.77], [-12.72, 4.37, 30.73], [-8.94, 4.36, 30.72], [-12.59, 0.54, 30.61], [-9.07, 0.53, 30.6], [-14.4, 1.49, 29.59], [-14.41, 3.63, 29.63], [-10.83, 3.64, 29.61], [-10.83, 1.33, 29.34], [-14.39, 4.34, 27.62], [-14.51, 0.59, 27.44], [-10.82, 0.58, 27.34], [-10.84, 4.55, 27.51], [-12.57, 3.44, 26.56], [-9.18, 3.48, 26.38], [-12.57, 1.24, 26.2], [-9.08, 1.24, 26.2], [-5.54, 4.29, 43.67], [-1.78, 4.29, 43.67], [-5.45, 0.26, 42.95], [-1.89, 0.27, 42.95], [-7.25, 1.51, 42.6], [-7.25, 3.66, 42.56], [-3.66, 3.74, 42.4], [-3.67, 1.36, 42.23], [-7.24, 4.35, 40.51], [-7.25, 0.6, 40.44], [-3.66, 0.59, 40.24], [-3.66, 4.54, 40.22], [-5.49, 3.57, 39.29], [-1.82, 3.58, 39.28], [-5.39, 1.32, 39.2], [-1.94, 1.32, 39.2], [-5.53, 4.35, 37.13], [-1.78, 4.35, 37.12], [-5.43, 0.52, 37.07], [-1.91, 0.52, 37.06], [-7.25, 1.5, 36.1], [-7.24, 3.63, 36.05], [-3.66, 3.65, 35.93], [-3.67, 1.31, 35.85], [-7.26, 4.35, 34.05], [-7.25, 0.6, 33.98], [-3.65, 0.59, 33.84], [-3.66, 4.54, 33.8], [-5.49, 3.57, 32.84], [-1.84, 3.56, 32.83], [-5.36, 1.31, 32.77], [-1.95, 1.3, 32.77], [-5.56, 4.34, 30.68], [-1.79, 4.36, 30.68], [-5.47, 0.51, 30.63], [-1.91, 0.53, 30.61], [-7.26, 1.48, 29.58], [-7.26, 3.62, 29.6], [-3.66, 3.63, 29.5], [-3.69, 1.31, 29.43], [-7.33, 4.31, 27.58], [-7.14, 0.57, 27.44], [-3.59, 0.62, 27.41], [-3.76, 4.56, 27.4], [-5.54, 3.53, 26.35], [-1.91, 3.57, 26.5], [-5.25, 1.29, 26.2], [-1.91, 1.33, 26.37]], "largest_force_eV_per_A": 0.022}, "run_times": ["structure search with the learned potential PET-MAD and D3 (234 atoms): 314 s on 16 vCPUs (Intel Xeon).", "r²SCAN+rVV10 potentials and edges of a bulk crystal in our DFT code, 2 runs (2 to 16 atoms): 4 to 27 s each on 16 vCPUs (AMD EPYC).", "HSE06 band edges of a bulk crystal in our DFT code, 2 runs (2 to 16 atoms): 15 to 26 s each on 16 vCPUs (AMD EPYC, Intel Xeon).", "r²SCAN+rVV10 relaxation of a slab in our DFT code (234 atoms): 487 s on 60 vCPUs (Intel Xeon).", "r²SCAN+rVV10 single point of a slab in our DFT code (234 atoms): 270 s on 60 vCPUs (Intel Xeon).", "r²SCAN+rVV10 relaxation of a slab in our DFT code, 2 runs (90 to 144 atoms): 84 to 226 s each on 16 vCPUs (AMD EPYC).", "r²SCAN+rVV10 single point of a slab in our DFT code, 2 runs (90 to 144 atoms): 126 to 148 s each on 16 vCPUs (AMD EPYC, Intel Xeon)."]}